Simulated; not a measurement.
{"material": "P6₃/mmc MoSe₂(0001) on R-3 MgPdF₆(0001)", "family": "junctions of semiconductors and insulators", "design": {"substrate": "MgPdF6", "film": "MoSe2", "fit": 1}, "method": "One abrupt interface between two stoichiometric slabs in vacuum, at 0 K, with the film strained to the substrate. Indices are on the axes of each space group's standard setting. Each crystal was relaxed beforehand in r²SCAN+rVV10 in VASP. The learned potential PET-MAD ranked its faces and endings, and with D3 chose the arrangement, and but for magnetic metals and some other magnets set the film's thinning and inner displacements and each slab's far face, which DFT holds as they are. r²SCAN+rVV10 in our DFT code (PAW, 480 eV, dipole correction) relaxed up to 6 Å on each side of the interface, and the same atoms of each slab alone, for up to three pairs of endings. The values are those of the pair with the highest work of separation less the cost of its two cuts, which is the potential's less what the bare slabs gain in DFT. Band edges are those of the unstrained bulk crystals in HSE06, plus any spin–orbit shift from r²SCAN in VASP, lined up by the atoms' potentials in each slab's middle, and followed to the interface along any field there.", "check_against_measurements": {"summary": "The valence offsets were compared with published measurements on 103 pairs, whatever face was measured, and the conduction offsets on 40, many of them derived from measured gaps. They were 0.91 and 0.93 eV off (root mean square). Half of the valence offsets were within 0.38 eV, but 19 missed by over 1 eV, and the worst by 3.9 eV. Sorted afterwards, those with a face that is said to be made neutral by a partly filled plane, or with a warning of a field, did no better than predicting no change, and those with a gap of over 6 eV were about 1.2 eV off. The work and the dipole are unchecked. About a fifth of the library was added after this comparison: most of its magnets, ordered alloys and semimetals, every crystal of over 24 atoms, and those with Pr, Nd or a noble gas.", "properties": {"valence offset": {"bar": "missed, with a mean error in a change of 0.92 eV, against a bar of 0.35 and 1.76 for predicting no change", "least_change_taken_as_resolved": "0.95 eV"}, "conduction offset": {"bar": "missed, with a mean error in a change of 0.70 eV, against a bar of 0.35 and 1.42 for predicting no change", "least_change_taken_as_resolved": "0.95 eV"}}}, "known_limit": "Our DFT code often warns that a k-mesh, which is shifted off Γ, lacks the crystal's symmetry. For 107 bulk crystals with that warning, the HSE06 gaps were within 0.1 eV of VASP's. Its effect on the slabs is untested.", "warnings": ["Nothing tests how far the two crystals would react in time, or whether this interface could be grown. Other faces, endings or oxygen contents can give very different values."], "caution": "Some of these results are doubtful; see the notes after them.", "substrate": {"formula": "MgPdF6", "space_group": "R-3", "lattice_lengths_A": [4.859, 4.859, 13.521], "face": "(0001)", "cells_in_the_ending": 2, "outer_planes_before_relaxing": "Mg, F₆ at 1.1 Å, Pd₂ at 2.3 Å", "on_the_relaxed_bare_face": "each element's outermost atom lies at a depth of 0.0 Å for F, 1.0 Å for Mg and 1.2 Å for Pd", "hse06_gap_eV": 4.24, "r2scan_rvv10_gap_without_spin_orbit_coupling_eV": 2.47, "spin_orbit_coupling_included": true, "bare_ionisation_energy_eV": 11.91, "bare_electron_affinity_eV": 7.67}, "film": {"formula": "MoSe2", "space_group": "P6_3/mmc", "lattice_lengths_A": [3.31, 3.31, 13.126], "face": "(0001)", "cells_in_the_ending": 1, "outer_planes_before_relaxing": "Se, Mo at 1.7 Å", "on_the_relaxed_bare_face": "each element's outermost atom lies at a depth of 0.0 Å for Se and 1.7 Å for Mo", "note": "The lattice lengths are the unstrained crystal's, and the bare levels the strained film's.", "hse06_gap_eV": 1.4, "r2scan_rvv10_gap_without_spin_orbit_coupling_eV": 1.0, "spin_orbit_coupling_included": true, "bare_ionisation_energy_eV": 5.3, "bare_electron_affinity_eV": 3.9}, "fit": "9 cells of MoSe₂(0001) on 4 of MgPdF₆(0001), with [2-1-10] along [1-210], in 81.8 Å² and 236 atoms; the film is strained by −2.1% and −2.1% in the plane and +1.5% along its normal", "values": {"valence_offset_eV": 3.7, "conduction_offset_eV": 0.86, "work_of_separation_J_per_m2": 0.47, "shortest_distance_across_A": 2.95, "interface_dipole_eV": -2.92, "alignment": "staggered (type II), with the lower conduction edge in MgPdF₆ and the higher valence edge in MoSe₂"}, "standard_errors": {"valence_offset_eV": 0.2, "conduction_offset_eV": 0.2, "interface_dipole_eV": 0.2}, "definitions": {"valence_offset_eV": "The film's valence edge less the substrate's.", "conduction_offset_eV": "The film's conduction edge less the substrate's.", "work_of_separation_J_per_m2": "The energy to part the interface into two relaxed slabs, with the film still strained.", "shortest_distance_across_A": "The shortest distance between an atom of the substrate and one of the film.", "interface_dipole_eV": "How far joining raises the film's levels against the substrate's, from where a common vacuum level puts them.", "standard_errors": "Rough allowances for tied endings, a field in a slab, charge in r²SCAN's bands or a semimetal's gap on the k-mesh. They aren't statistical, and leave out the method's own error."}, "search": ["the learned potential PET-MAD, with D3's dispersion, relaxed 32 placings, and has a work of separation of 0.76 J/m² for this one", "MgPdF₆(0001) is made neutral by a partly filled outer plane, and ends, before relaxing and in 2 cells of its face, in Mg, F₆ at 1.1 Å, Pd₂ at 2.3 Å", "MoSe₂ ends, before relaxing and in one cell of its face, in Se, Mo at 1.7 Å"], "other_endings": [], "bonding": "shortest distance across 2.95 Å (Se–F, the film's atom first); contacts within 1.17 times their covalent radii and 0.7 Å of both atoms' shortest: none", "structure": {"cell_A": [[-9.718, 0.0, 0.0], [4.859, -8.416, 0.0], [0.0, 0.0, 56.0]], "symbols": "Mg F F F F F F Pd Pd F F F F F F Mg Mg F F F F F F Pd Pd F F F F F F Mg Mg F F F F F F Pd Pd F F F F F F Mg Mg F F F F F F Pd Pd F F F F F F Mg Mg F F F F F F Pd Pd F F F F F F Mg Mg F F F F F F Pd Pd F F F F F F Mg Mg F F F F F F Pd Pd F F F F F F Mg Mg F F F F F F Pd Pd F F F F F F Mg Se Mo Se Se Mo Se Se Mo Se Se Mo Se Se Mo Se Se Mo Se Se Mo Se Se Mo Se Se Mo Se Se Mo Se Se Mo Se Se Mo Se Se Mo Se Se Mo Se Se Mo Se Se Mo Se Se Mo Se Se Mo Se Se Mo Se Se Mo Se Se Mo Se Se Mo Se Se Mo Se Se Mo Se Se Mo Se Se Mo Se Se Mo Se Se Mo Se Se Mo Se Se Mo Se Se Mo Se Se Mo Se Se Mo Se Se Mo Se Se Mo Se Se Mo Se", "substrate_atoms": 128, "positions_from_the_learned_potential_A": [[-2.39, -6.98, 8.0], [-1.55, -2.66, 7.07], [-1.44, -5.64, 7.04], [0.85, -4.22, 7.12], [-4.11, -6.98, 7.08], [3.22, -5.7, 7.09], [-4.26, -4.33, 7.01], [0.13, -5.56, 8.15], [-4.99, -5.69, 8.14], [-0.82, -4.3, 9.33], [-0.8, -1.36, 9.34], [-3.24, -2.84, 9.21], [-5.69, -4.19, 9.22], [-3.27, -5.65, 9.21], [-5.66, -7.0, 9.36], [-2.39, -4.2, 10.47], [-0.03, -0.01, 10.51], [0.82, -4.13, 11.6], [-1.56, -2.85, 11.6], [0.74, -1.43, 11.6], [-4.04, -4.13, 11.6], [-3.99, -7.06, 11.6], [-1.69, -5.64, 11.6], [0.0, -2.81, 12.72], [-2.43, -7.01, 12.72], [-0.82, -1.48, 13.84], [1.56, -2.76, 13.84], [-0.74, -4.18, 13.84], [-3.25, -5.69, 13.84], [-3.3, -2.76, 13.84], [-5.59, -4.18, 13.84], [0.0, -5.61, 14.97], [-4.86, -5.61, 14.97], [-6.47, -5.53, 16.11], [0.87, -4.26, 16.11], [-4.12, -7.04, 16.11], [-1.61, -5.53, 16.11], [-3.99, -4.26, 16.11], [-1.69, -2.84, 16.11], [-4.86, -8.42, 17.23], [-2.43, -4.21, 17.23], [-8.06, -2.85, 18.34], [-5.73, -4.21, 18.36], [-0.76, -1.36, 18.37], [-3.24, -2.9, 18.4], [-0.89, -4.17, 18.39], [-3.17, -5.56, 18.39], [0.06, -2.79, 19.4], [-2.5, -7.04, 19.45], [-4.03, -6.95, 20.68], [3.21, -5.67, 20.65], [-4.07, -4.19, 20.72], [-1.56, -2.81, 20.72], [-1.57, -5.6, 20.72], [0.82, -4.21, 20.6], [-4.98, -5.64, 21.81], [0.15, -5.54, 21.78], [-5.71, -4.28, 22.89], [-3.38, -5.54, 22.92], [-5.71, -6.92, 22.95], [-0.77, -4.26, 22.87], [-0.81, -1.25, 22.91], [-2.99, -2.72, 22.93], [-2.45, -4.24, 21.83], [-4.82, -2.77, 8.0], [0.88, -6.87, 7.07], [-3.87, -1.43, 7.04], [-1.58, -0.01, 7.12], [-6.54, -2.77, 7.08], [0.79, -1.5, 7.09], [-6.69, -0.12, 7.01], [-2.3, -1.35, 8.15], [-7.42, -1.48, 8.14], [-3.24, -0.09, 9.33], [1.63, -5.57, 9.34], [-0.81, -7.05, 9.21], [-3.26, -8.4, 9.22], [-5.7, -1.44, 9.21], [-8.09, -2.79, 9.36], [0.04, -8.41, 10.47], [2.4, -4.22, 10.51], [3.25, -8.34, 11.6], [0.87, -7.06, 11.6], [3.17, -5.64, 11.6], [-1.61, -8.34, 11.6], [-6.42, -2.85, 11.6], [-4.12, -1.43, 11.6], [2.43, -7.01, 12.72], [-4.86, -2.81, 12.72], [1.61, -5.69, 13.84], [3.99, -6.96, 13.84], [1.69, -8.39, 13.84], [-5.68, -1.48, 13.84], [-0.87, -6.96, 13.84], [-3.17, -8.39, 13.84], [-2.43, -1.4, 14.97], [-7.29, -1.4, 14.97], [-8.9, -1.32, 16.11], [-1.56, -0.05, 16.11], [-6.55, -2.84, 16.11], [-4.04, -1.32, 16.11], [-6.42, -0.05, 16.11], [0.74, -7.04, 16.11], [-7.29, -4.21, 17.23], [0.0, -8.42, 17.23], [-5.63, -7.06, 18.34], [-8.16, -0.0, 18.36], [1.66, -5.57, 18.36], [-0.82, -7.11, 18.41], [1.54, -8.38, 18.39], [-5.61, -1.34, 18.39], [2.48, -6.99, 19.39], [-4.92, -2.83, 19.43], [-6.47, -2.71, 20.64], [0.78, -1.48, 20.69], [-1.67, -8.39, 20.78], [0.85, -7.04, 20.71], [-4.0, -1.4, 20.73], [3.24, -8.39, 20.62], [-7.41, -1.48, 21.84], [-2.28, -1.32, 21.79], [-8.13, -0.23, 23.06], [-5.8, -1.37, 22.94], [1.58, -2.84, 22.89], [-3.23, -0.05, 22.88], [1.64, -5.56, 22.88], [-0.59, -6.92, 22.91], [-4.9, -0.04, 21.85], [-9.0, -1.22, 48.99], [-0.91, -2.16, 47.31], [-9.0, -1.22, 45.64], [-0.91, -2.17, 42.34], [0.7, -1.23, 40.66], [-0.92, -2.17, 38.98], [0.7, -1.23, 35.69], [-0.92, -2.16, 34.0], [0.7, -1.23, 32.32], [-0.91, -2.15, 29.07], [-9.0, -1.22, 27.38], [-0.9, -2.17, 25.71], [-2.53, -1.22, 48.99], [-4.15, -2.16, 47.31], [-2.53, -1.22, 45.64], [-4.15, -2.17, 42.34], [-2.54, -1.23, 40.66], [-4.16, -2.17, 38.98], [-2.54, -1.23, 35.69], [-4.15, -2.16, 34.0], [-2.54, -1.23, 32.32], [-4.14, -2.16, 29.07], [-2.53, -1.22, 27.39], [-4.15, -2.15, 25.71], [-5.76, -1.22, 48.99], [-7.39, -2.16, 47.31], [-5.77, -1.22, 45.64], [-7.39, -2.17, 42.34], [-5.77, -1.23, 40.66], [-7.39, -2.17, 38.98], [-5.78, -1.23, 35.69], [-7.39, -2.16, 34.0], [-5.77, -1.23, 32.32], [-7.39, -2.16, 29.07], [-5.77, -1.23, 27.4], [-7.38, -2.16, 25.71], [-5.76, -6.83, 48.99], [2.33, -7.77, 47.31], [-5.77, -6.83, 45.64], [2.33, -7.78, 42.34], [3.94, -6.84, 40.66], [2.32, -7.78, 38.98], [3.94, -6.84, 35.69], [2.32, -7.77, 34.0], [3.94, -6.84, 32.32], [2.33, -7.77, 29.07], [-5.76, -6.83, 27.4], [2.34, -7.76, 25.71], [0.71, -6.83, 48.99], [-0.91, -7.77, 47.31], [0.71, -6.83, 45.64], [-0.91, -7.78, 42.34], [0.7, -6.84, 40.66], [-0.92, -7.78, 38.98], [0.7, -6.84, 35.69], [-0.92, -7.77, 34.0], [0.7, -6.84, 32.32], [-0.91, -7.77, 29.07], [0.71, -6.84, 27.39], [-0.91, -7.78, 25.72], [-2.53, -6.83, 48.99], [-4.15, -7.77, 47.31], [-2.53, -6.83, 45.64], [-4.15, -7.78, 42.34], [-2.54, -6.84, 40.66], [-4.16, -7.78, 38.98], [-2.54, -6.84, 35.69], [-4.15, -7.77, 34.0], [-2.54, -6.84, 32.32], [-4.15, -7.77, 29.07], [-2.53, -6.84, 27.39], [-4.15, -7.76, 25.7], [-7.38, -4.03, 48.99], [0.71, -4.96, 47.31], [-7.39, -4.03, 45.64], [0.71, -4.97, 42.34], [2.32, -4.04, 40.66], [0.7, -4.97, 38.98], [2.32, -4.03, 35.69], [0.7, -4.97, 34.0], [2.32, -4.03, 32.32], [0.72, -4.97, 29.07], [-7.38, -4.03, 27.39], [0.71, -4.96, 25.72], [-0.91, -4.03, 48.99], [-2.53, -4.96, 47.31], [-0.91, -4.03, 45.64], [-2.53, -4.97, 42.34], [-0.92, -4.04, 40.66], [-2.54, -4.97, 38.98], [-0.92, -4.03, 35.69], [-2.54, -4.97, 34.0], [-0.92, -4.03, 32.32], [-2.53, -4.97, 29.07], [-0.9, -4.03, 27.4], [-2.52, -4.96, 25.72], [-4.15, -4.03, 48.99], [-5.77, -4.96, 47.31], [-4.15, -4.03, 45.64], [-5.77, -4.97, 42.34], [-4.16, -4.04, 40.66], [-5.77, -4.97, 38.98], [-4.16, -4.03, 35.69], [-5.77, -4.97, 34.0], [-4.15, -4.03, 32.32], [-5.77, -4.96, 29.07], [-4.15, -4.03, 27.39], [-5.76, -4.97, 25.71]], "relaxed_positions_A": [[-2.39, -6.98, 8.0], [-1.55, -2.66, 7.07], [-1.44, -5.64, 7.04], [0.85, -4.22, 7.12], [-4.11, -6.98, 7.08], [3.22, -5.7, 7.09], [-4.26, -4.33, 7.01], [0.13, -5.56, 8.15], [-4.99, -5.69, 8.14], [-0.82, -4.3, 9.33], [-0.8, -1.36, 9.34], [-3.24, -2.84, 9.21], [-5.69, -4.19, 9.22], [-3.27, -5.65, 9.21], [-5.66, -7.0, 9.36], [-2.39, -4.2, 10.47], [-0.03, -0.01, 10.51], [0.82, -4.13, 11.6], [-1.56, -2.85, 11.6], [0.74, -1.43, 11.6], [-4.04, -4.13, 11.6], [-3.99, -7.06, 11.6], [-1.69, -5.64, 11.6], [0.0, -2.81, 12.72], [-2.43, -7.01, 12.72], [-0.82, -1.48, 13.84], [1.56, -2.76, 13.84], [-0.74, -4.18, 13.84], [-3.25, -5.69, 13.84], [-3.3, -2.76, 13.84], [-5.59, -4.18, 13.84], [0.0, -5.61, 14.97], [-4.86, -5.61, 14.97], [-6.47, -5.53, 16.11], [0.87, -4.26, 16.11], [-4.12, -7.04, 16.11], [-1.61, -5.53, 16.11], [-3.99, -4.26, 16.11], [-1.69, -2.84, 16.11], [-4.86, -8.42, 17.23], [-2.43, -4.21, 17.23], [-8.09, -2.86, 18.31], [-5.73, -4.17, 18.34], [-0.74, -1.37, 18.34], [-3.26, -2.9, 18.38], [-0.88, -4.17, 18.35], [-3.16, -5.57, 18.37], [0.04, -2.8, 19.46], [-2.48, -7.02, 19.5], [-4.06, -6.95, 20.65], [3.23, -5.64, 20.6], [-4.06, -4.19, 20.71], [-1.56, -2.86, 20.67], [-1.58, -5.6, 20.72], [0.84, -4.21, 20.57], [-4.98, -5.64, 21.79], [0.15, -5.53, 21.79], [-5.72, -4.28, 22.84], [-3.41, -5.55, 22.9], [-5.72, -6.93, 22.89], [-0.79, -4.23, 22.91], [-0.79, -1.24, 22.88], [-3.01, -2.71, 22.92], [-2.43, -4.22, 21.88], [-4.82, -2.77, 8.0], [0.88, -6.87, 7.07], [-3.87, -1.43, 7.04], [-1.58, -0.01, 7.12], [-6.54, -2.77, 7.08], [0.79, -1.5, 7.09], [-6.69, -0.12, 7.01], [-2.3, -1.35, 8.15], [-7.42, -1.48, 8.14], [-3.24, -0.09, 9.33], [1.63, -5.57, 9.34], [-0.81, -7.05, 9.21], [-3.26, -8.4, 9.22], [-5.7, -1.44, 9.21], [-8.09, -2.79, 9.36], [0.04, -8.41, 10.47], [2.4, -4.22, 10.51], [3.25, -8.34, 11.6], [0.87, -7.06, 11.6], [3.17, -5.64, 11.6], [-1.61, -8.34, 11.6], [-6.42, -2.85, 11.6], [-4.12, -1.43, 11.6], [2.43, -7.01, 12.72], [-4.86, -2.81, 12.72], [1.61, -5.69, 13.84], [3.99, -6.96, 13.84], [1.69, -8.39, 13.84], [-5.68, -1.48, 13.84], [-0.87, -6.96, 13.84], [-3.17, -8.39, 13.84], [-2.43, -1.4, 14.97], [-7.29, -1.4, 14.97], [-8.9, -1.32, 16.11], [-1.56, -0.05, 16.11], [-6.55, -2.84, 16.11], [-4.04, -1.32, 16.11], [-6.42, -0.05, 16.11], [0.74, -7.04, 16.11], [-7.29, -4.21, 17.23], [0.0, -8.42, 17.23], [-5.66, -7.07, 18.32], [-8.16, 0.03, 18.34], [1.68, -5.59, 18.33], [-0.83, -7.11, 18.39], [1.55, -8.38, 18.35], [-5.6, -1.35, 18.36], [2.46, -7.01, 19.45], [-4.9, -2.81, 19.49], [-6.5, -2.7, 20.59], [0.79, -1.44, 20.65], [-1.66, -8.39, 20.77], [0.85, -7.08, 20.67], [-4.02, -1.4, 20.72], [3.26, -8.39, 20.58], [-7.41, -1.47, 21.82], [-2.29, -1.31, 21.79], [-8.13, -0.21, 23.0], [-5.81, -1.39, 22.91], [1.58, -2.83, 22.84], [-3.25, -0.03, 22.92], [1.66, -5.53, 22.86], [-0.6, -6.9, 22.93], [-4.88, -0.02, 21.89], [-8.99, -1.22, 48.97], [-0.9, -2.15, 47.29], [-8.99, -1.22, 45.62], [-0.9, -2.16, 42.33], [0.71, -1.23, 40.65], [-0.91, -2.16, 38.97], [0.71, -1.22, 35.67], [-0.9, -2.16, 33.99], [0.71, -1.22, 32.31], [-0.9, -2.16, 29.08], [-9.0, -1.22, 27.4], [-0.9, -2.17, 25.71], [-2.52, -1.22, 48.97], [-4.14, -2.15, 47.29], [-2.52, -1.22, 45.62], [-4.14, -2.16, 42.33], [-2.52, -1.23, 40.65], [-4.14, -2.16, 38.97], [-2.53, -1.22, 35.67], [-4.14, -2.16, 33.99], [-2.52, -1.22, 32.31], [-4.14, -2.16, 29.08], [-2.52, -1.22, 27.39], [-4.15, -2.16, 25.72], [-5.75, -1.22, 48.97], [-7.37, -2.15, 47.29], [-5.76, -1.22, 45.62], [-7.38, -2.16, 42.33], [-5.76, -1.23, 40.65], [-7.38, -2.16, 38.97], [-5.76, -1.22, 35.67], [-7.38, -2.16, 33.99], [-5.76, -1.22, 32.31], [-7.39, -2.16, 29.08], [-5.76, -1.23, 27.41], [-7.38, -2.16, 25.72], [-5.75, -6.83, 48.97], [2.34, -7.77, 47.29], [-5.76, -6.83, 45.62], [2.34, -7.77, 42.33], [3.95, -6.84, 40.65], [2.33, -7.77, 38.97], [3.95, -6.83, 35.67], [2.33, -7.77, 33.99], [3.95, -6.84, 32.31], [2.34, -7.77, 29.08], [-5.76, -6.84, 27.4], [2.34, -7.76, 25.71], [0.72, -6.83, 48.97], [-0.9, -7.77, 47.29], [0.72, -6.83, 45.62], [-0.9, -7.77, 42.33], [0.71, -6.84, 40.65], [-0.91, -7.77, 38.97], [0.71, -6.83, 35.67], [-0.9, -7.77, 33.99], [0.71, -6.84, 32.31], [-0.9, -7.77, 29.08], [0.72, -6.83, 27.4], [-0.91, -7.78, 25.73], [-2.52, -6.83, 48.97], [-4.14, -7.77, 47.29], [-2.52, -6.83, 45.62], [-4.14, -7.77, 42.33], [-2.52, -6.84, 40.65], [-4.14, -7.77, 38.97], [-2.53, -6.83, 35.67], [-4.14, -7.77, 33.99], [-2.52, -6.84, 32.31], [-4.14, -7.77, 29.08], [-2.53, -6.84, 27.4], [-4.15, -7.77, 25.71], [-7.37, -4.02, 48.97], [0.72, -4.96, 47.29], [-7.37, -4.03, 45.62], [0.72, -4.97, 42.33], [2.33, -4.03, 40.65], [0.71, -4.97, 38.97], [2.33, -4.03, 35.67], [0.71, -4.97, 33.99], [2.33, -4.03, 32.31], [0.72, -4.97, 29.08], [-7.38, -4.03, 27.4], [0.72, -4.96, 25.72], [-0.9, -4.02, 48.97], [-2.52, -4.96, 47.29], [-0.9, -4.03, 45.62], [-2.52, -4.97, 42.33], [-0.91, -4.03, 40.65], [-2.52, -4.97, 38.97], [-0.91, -4.03, 35.67], [-2.52, -4.97, 33.99], [-0.9, -4.03, 32.31], [-2.52, -4.97, 29.08], [-0.9, -4.03, 27.41], [-2.52, -4.96, 25.72], [-4.13, -4.02, 48.97], [-5.76, -4.96, 47.29], [-4.14, -4.03, 45.62], [-5.76, -4.97, 42.33], [-4.14, -4.03, 40.65], [-5.76, -4.97, 38.97], [-4.14, -4.03, 35.67], [-5.76, -4.97, 33.99], [-4.14, -4.03, 32.31], [-5.76, -4.97, 29.08], [-4.15, -4.03, 27.4], [-5.77, -4.97, 25.72]], "largest_force_eV_per_A": 0.063}, "notes_on_the_results": {"warnings": ["Alone, the slab of MgPdF₆ has states deep in its gap, as a face that isn't fully reconstructed does. Its bare levels, the dipole and the work may therefore be far from a real surface's, and so may the line-up where the crystals hardly bond.", "In r²SCAN's narrower gaps the two crystals' bands overlap, so charge that passes between them may make the offsets too small.", "The joined cell has rearranged, moving an atom of Mg in MgPdF₆ by 2.1 Å, and another search could end elsewhere.", "Alone, the slab of MgPdF₆ has rearranged, moving an atom of Mg by 2.0 Å, much as in the joined cell. Its bare levels are that slab's, and the work is measured against it."]}, "run_times": ["structure search with the learned potential PET-MAD and D3 (236 atoms): 582 s on 16 vCPUs (AMD EPYC).", "r²SCAN+rVV10 potentials and edges of a bulk crystal in our DFT code, 2 runs (6 to 8 atoms): 5 to 14 s each on 16 vCPUs (AMD EPYC, Intel Xeon).", "HSE06 band edges of a bulk crystal in our DFT code, 2 runs (6 to 8 atoms): 9 to 21 s each on 16 vCPUs (AMD EPYC, Intel Xeon).", "r²SCAN+rVV10 relaxation of a slab in our DFT code, 3 runs (108 to 236 atoms): 112 to 946 s each on 16 vCPUs (AMD EPYC).", "r²SCAN+rVV10 single point of a slab in our DFT code (236 atoms): 516 s on 60 vCPUs (AMD EPYC).", "r²SCAN+rVV10 single point of a slab in our DFT code, 2 runs (108 to 128 atoms): 170 to 296 s each on 16 vCPUs (AMD EPYC, Intel Xeon)."]}